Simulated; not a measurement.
{"formula": "La6Mg23As", "space_group": "Fm-3m", "property": "plasma frequency and Fermi velocity", "method": {"name": "r²SCAN", "program": "The DFT code and BoltzTraP2 26.3.1", "known_error": "In our tests on 28 metals, its plasma frequencies missed the measured ones by 13% in the median and were mostly too high, most of all in the magnets Fe and FeSn, at 1.7 and 2.6 times the measured."}, "notes": ["BoltzTraP2 interpolated the bands from 511 irreducible k-points. The sums over the Fermi surface are at 300 K, without spin–orbit coupling. The plasma frequency is Drude's, unscreened. All electrons are taken to have one mean free path λ, which isn't calculated. Correlations that make electrons heavier are left out."], "values": {"plasma_frequency_eV": 2.01, "rms_fermi_velocity_1e5_m_per_s": 2.27, "resistivity_times_mean_free_path_1e-16_ohm_m2": 32.2}, "structure": {"cell": {"a": 14.652}, "sites": [["La", "24e", 0.2935, 0, 0], ["Mg", "4a", 0, 0, 0], ["Mg", "24d", 0, 0.25, 0.25], ["Mg", "32f", 0.1226, 0.1226, 0.1226], ["Mg", "32f", 0.3272, 0.3272, 0.3272], ["As", "4b", 0.5, 0.5, 0.5]], "relaxed_in": "r²SCAN", "starting_structure": "a guess, made by putting other elements into another crystal's structure, and relaxing or resizing it with learned potentials"}, "ground_state": {"method": "r²SCAN", "program": "dft", "energy_above_hull_meV_per_atom": 0, "magnetic_order": "none"}, "notes_on_the_results": {"notes": ["On their own k-mesh, these sums have 0.78 states per eV and atom at the Fermi level."]}, "run_times": {"this_property": ["r²SCAN single point with band energies, 11 runs (30 atoms, 4×4×4 k-mesh): from 26 s (bands at 10 k-points) to 4.5 min (bands at 511 k-points) on 16 vCPUs, summing to 21 min.", "BoltzTraP2, band interpolation and Boltzmann transport, 6 runs (30 atoms): from 4 s (11 bands, 10 irreducible k-points) to 15 s (12 bands, 511 irreducible k-points) on 4 vCPUs (AMD EPYC), summing to 38 s.", "Together these used 5.5 vCPU-hours."]}}